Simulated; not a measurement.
{"material": "Pmn2₁ Cu₃AsS₄(110) on Fm-3m ScN(100)", "family": "junctions of semiconductors and insulators", "design": {"substrate": "ScN", "film": "Cu3AsS4", "fit": 1}, "method": "One abrupt interface between two stoichiometric slabs in vacuum, at 0 K, with the film strained to the substrate. Indices are on the axes of each space group's standard setting. Each crystal was relaxed beforehand in r²SCAN+rVV10 in VASP. The learned potential PET-MAD ranked its faces and endings, and with D3 chose the arrangement, and but for magnetic metals and some other magnets set the film's thinning and inner displacements and each slab's far face, which DFT holds as they are. r²SCAN+rVV10 in our DFT code (PAW, 480 eV, dipole correction) relaxed up to 6 Å on each side of the interface, and the same atoms of each slab alone, for up to three pairs of endings. The values are those of the pair with the highest work of separation less the cost of its two cuts, which is the potential's less what the bare slabs gain in DFT. Band edges are those of the unstrained bulk crystals in HSE06, plus any spin–orbit shift from r²SCAN in VASP, lined up by the atoms' potentials in each slab's middle, and followed to the interface along any field there.", "check_against_measurements": {"summary": "The valence offsets were compared with published measurements on 103 pairs, whatever face was measured, and the conduction offsets on 40, many of them derived from measured gaps. They were 0.91 and 0.93 eV off (root mean square). Half of the valence offsets were within 0.38 eV, but 19 missed by over 1 eV, and the worst by 3.9 eV. Sorted afterwards, those with a face that is said to be made neutral by a partly filled plane, or with a warning of a field, did no better than predicting no change, and those with a gap of over 6 eV were about 1.2 eV off. The work and the dipole are unchecked. About a fifth of the library was added after this comparison: most of its magnets, ordered alloys and semimetals, every crystal of over 24 atoms, and those with Pr, Nd or a noble gas.", "properties": {"valence offset": {"bar": "missed, with a mean error in a change of 0.92 eV, against a bar of 0.35 and 1.76 for predicting no change", "least_change_taken_as_resolved": "0.95 eV"}, "conduction offset": {"bar": "missed, with a mean error in a change of 0.70 eV, against a bar of 0.35 and 1.42 for predicting no change", "least_change_taken_as_resolved": "0.95 eV"}}}, "known_limit": "Our DFT code often warns that a k-mesh, which is shifted off Γ, lacks the crystal's symmetry. For 107 bulk crystals with that warning, the HSE06 gaps were within 0.1 eV of VASP's. Its effect on the slabs is untested.", "warnings": ["Nothing tests how far the two crystals would react in time, or whether this interface could be grown. Other faces, endings or oxygen contents can give very different values."], "caution": "Some of these results are doubtful; see the notes after them.", "substrate": {"formula": "ScN", "space_group": "Fm-3m", "lattice_lengths_A": [4.503, 4.503, 4.503], "face": "(100)", "cells_in_the_ending": 1, "outer_planes_before_relaxing": "ScN, ScN at 2.3 Å", "on_the_relaxed_bare_face": "each element's outermost atom lies at a depth of 0.0 Å for N and 0.0 Å for Sc", "hse06_gap_eV": 0.92, "r2scan_rvv10_gap_without_spin_orbit_coupling_eV": 0.32, "spin_orbit_coupling_included": false, "bare_ionisation_energy_eV": 4.22, "bare_electron_affinity_eV": 3.29}, "film": {"formula": "Cu3AsS4", "space_group": "Pmn2_1", "lattice_lengths_A": [7.335, 6.383, 6.107], "face": "(110)", "cells_in_the_ending": 1, "outer_planes_before_relaxing": "CuS, CuS at 0.4 Å, CuS at 1.2 Å, AsS at 1.6 Å", "on_the_relaxed_bare_face": "each element's outermost atom lies at a depth of 0.0 Å for S, 0.6 Å for Cu and 1.6 Å for As", "note": "The lattice lengths are the unstrained crystal's, and the bare levels the strained film's.", "hse06_gap_eV": 0.97, "r2scan_rvv10_gap_without_spin_orbit_coupling_eV": 0.2, "spin_orbit_coupling_included": true, "bare_ionisation_energy_eV": 5.49, "bare_electron_affinity_eV": 4.52}, "fit": "1 cell of Cu₃AsS₄(110) on 6 of ScN(100), with [001] along [011], in 60.8 Å² and 200 atoms; the film is strained by +4.3% and −1.8% in the plane and −0.6% along its normal", "values": {"valence_offset_eV": -0.44, "conduction_offset_eV": -0.39, "work_of_separation_J_per_m2": 0.58, "shortest_distance_across_A": 1.93, "interface_dipole_eV": 0.84, "alignment": "staggered (type II), with the lower conduction edge in Cu₃AsS₄ and the higher valence edge in ScN"}, "standard_errors": {"valence_offset_eV": 0.2, "conduction_offset_eV": 0.2, "interface_dipole_eV": 0.2}, "definitions": {"valence_offset_eV": "The film's valence edge less the substrate's.", "conduction_offset_eV": "The film's conduction edge less the substrate's.", "work_of_separation_J_per_m2": "The energy to part the interface into two relaxed slabs, with the film still strained.", "shortest_distance_across_A": "The shortest distance between an atom of the substrate and one of the film.", "interface_dipole_eV": "How far joining raises the film's levels against the substrate's, from where a common vacuum level puts them.", "standard_errors": "Rough allowances for tied endings, a field in a slab, charge in r²SCAN's bands or a semimetal's gap on the k-mesh. They aren't statistical, and leave out the method's own error."}, "search": ["the learned potential PET-MAD, with D3's dispersion, relaxed 32 placings, and has a work of separation of 0.85 J/m² for this one", "ScN ends, before relaxing and in one cell of its face, in ScN, ScN at 2.3 Å", "Cu₃AsS₄ ends, before relaxing and in one cell of its face, in CuS, CuS at 0.4 Å, CuS at 1.2 Å, AsS at 1.6 Å"], "other_endings": [], "bonding": "shortest distance across 1.93 Å (Cu–N, the film's atom first); contacts within 1.17 times their covalent radii and 0.7 Å of both atoms' shortest: Cu–N 1.6 per nm² at 1.93 Å, S–Sc 3.3 per nm² at 2.64–2.86 Å", "structure": {"cell_A": [[6.369, 0.0, 0.0], [0.0, 9.553, 0.0], [0.0, 0.0, 60.48]], "symbols": "Sc N Sc N Sc N Sc N Sc N Sc N Sc N Sc N Sc N Sc N Sc N Sc N Sc N Sc N Sc N Sc N Sc N Sc N Sc N Sc N Sc N Sc N Sc N Sc N Sc N Sc N Sc N Sc N Sc N Sc N Sc N Sc N Sc N Sc N Sc N Sc N Sc N Sc N Sc N Sc N Sc N Sc N Sc N Sc N Sc N Sc N Sc N Sc N Sc N Sc N Sc N Sc N Sc N Sc N Sc N Sc N Sc N Sc N Sc N Sc N Cu S S Cu Cu S As S S As S Cu Cu S S Cu Cu S S Cu Cu S As S S As S Cu Cu S S Cu Cu S S Cu Cu S As S S As S Cu Cu S S Cu Cu S S Cu Cu S As S S As S Cu Cu S S Cu Cu S S Cu Cu S As S S As S Cu Cu S S Cu", "substrate_atoms": 120, "positions_from_the_learned_potential_A": [[1.59, 1.59, 7.6], [0.0, 9.55, 7.57], [0.0, 0.0, 9.77], [1.59, 1.59, 9.76], [1.59, 1.59, 11.99], [0.0, 0.0, 11.99], [0.0, 0.0, 14.24], [1.59, 1.59, 14.24], [1.59, 1.59, 16.5], [0.0, 0.0, 16.5], [0.0, -0.0, 18.75], [1.59, 1.59, 18.75], [1.59, 1.59, 21.0], [0.0, -0.0, 21.0], [6.37, 9.55, 23.22], [1.59, 1.59, 23.2], [1.6, 1.58, 25.44], [0.0, 9.55, 25.46], [6.36, 9.55, 27.63], [1.58, 1.59, 27.59], [1.59, 4.78, 7.6], [0.0, 3.18, 7.57], [0.0, 3.18, 9.77], [1.59, 4.78, 9.76], [1.59, 4.78, 11.99], [-0.0, 3.18, 11.99], [0.0, 3.18, 14.24], [1.59, 4.78, 14.24], [1.59, 4.78, 16.5], [0.0, 3.18, 16.5], [0.0, 3.18, 18.75], [1.59, 4.78, 18.75], [1.59, 4.78, 21.0], [0.0, 3.18, 21.0], [0.0, 3.18, 23.22], [1.59, 4.78, 23.2], [1.59, 4.78, 25.44], [6.37, 3.18, 25.45], [0.04, 3.14, 27.61], [1.56, 4.82, 27.54], [1.59, 7.96, 7.6], [0.0, 6.37, 7.57], [0.0, 6.37, 9.77], [1.59, 7.96, 9.76], [1.59, 7.96, 11.99], [-0.0, 6.37, 11.99], [0.0, 6.37, 14.24], [1.59, 7.96, 14.24], [1.59, 7.96, 16.5], [0.0, 6.37, 16.5], [0.0, 6.37, 18.75], [1.59, 7.96, 18.75], [1.59, 7.96, 21.0], [0.0, 6.37, 21.0], [6.37, 6.37, 23.23], [1.59, 7.96, 23.21], [1.59, 7.97, 25.45], [6.35, 6.38, 25.44], [0.02, 6.39, 27.66], [1.6, 7.97, 27.61], [4.78, 1.59, 7.6], [3.18, 9.55, 7.57], [3.19, 0.0, 9.77], [4.78, 1.59, 9.76], [4.78, 1.59, 11.99], [3.18, -0.0, 11.99], [3.18, 0.0, 14.24], [4.78, 1.59, 14.24], [4.78, 1.59, 16.5], [3.18, 0.0, 16.5], [3.18, -0.0, 18.75], [4.78, 1.59, 18.75], [4.78, 1.59, 21.0], [3.18, -0.0, 21.0], [3.19, 9.55, 23.22], [4.78, 1.59, 23.2], [4.77, 1.59, 25.45], [3.18, 0.0, 25.45], [3.18, 9.55, 27.7], [4.78, 1.58, 27.6], [4.78, 4.78, 7.6], [3.18, 3.18, 7.57], [3.19, 3.18, 9.77], [4.78, 4.78, 9.76], [4.78, 4.78, 11.99], [3.18, 3.18, 11.99], [3.18, 3.18, 14.24], [4.78, 4.78, 14.24], [4.78, 4.78, 16.5], [3.18, 3.18, 16.5], [3.18, 3.18, 18.75], [4.78, 4.78, 18.75], [4.78, 4.78, 21.0], [3.18, 3.18, 21.0], [3.19, 3.19, 23.22], [4.78, 4.78, 23.22], [4.78, 4.77, 25.46], [3.19, 3.19, 25.44], [3.18, 3.14, 27.65], [4.79, 4.76, 27.66], [4.78, 7.96, 7.6], [3.18, 6.37, 7.57], [3.19, 6.37, 9.77], [4.78, 7.96, 9.76], [4.78, 7.96, 11.99], [3.18, 6.37, 11.99], [3.18, 6.37, 14.24], [4.78, 7.96, 14.24], [4.78, 7.96, 16.5], [3.18, 6.37, 16.5], [3.18, 6.37, 18.75], [4.78, 7.96, 18.75], [4.78, 7.96, 21.0], [3.18, 6.37, 21.0], [3.19, 6.37, 23.22], [4.77, 7.96, 23.2], [4.77, 7.96, 25.46], [3.19, 6.37, 25.46], [3.15, 6.39, 27.62], [4.75, 7.98, 27.61], [1.89, 7.88, 52.29], [6.15, 8.17, 52.91], [2.99, 5.94, 52.48], [5.09, 6.43, 51.97], [1.85, 1.84, 51.1], [6.14, 1.99, 51.77], [5.36, 9.52, 51.35], [3.04, 0.02, 51.47], [6.27, 5.27, 50.52], [2.18, 5.37, 50.51], [3.06, 3.35, 50.05], [5.34, 3.25, 50.06], [2.1, 8.85, 49.47], [6.16, 8.83, 49.34], [2.99, 6.77, 48.95], [5.31, 6.72, 49.0], [2.12, 2.66, 48.07], [6.19, 2.64, 48.06], [2.98, 0.57, 47.74], [5.27, 0.59, 47.7], [2.09, 6.04, 46.98], [6.16, 6.07, 46.92], [5.35, 4.02, 46.53], [3.06, 4.04, 46.5], [6.24, 9.43, 45.77], [2.16, 9.46, 45.75], [2.98, 7.4, 45.36], [5.28, 7.42, 45.31], [2.09, 3.33, 44.57], [6.17, 3.35, 44.54], [3.0, 1.27, 44.19], [5.31, 1.26, 44.19], [2.13, 6.79, 43.3], [6.18, 6.77, 43.31], [2.98, 4.68, 42.96], [5.27, 4.7, 42.92], [2.09, 0.6, 42.19], [6.16, 0.64, 42.14], [5.35, 8.13, 41.75], [3.06, 8.15, 41.72], [6.24, 4.0, 40.98], [2.16, 4.02, 40.96], [2.98, 1.96, 40.58], [5.28, 1.99, 40.52], [2.09, 7.44, 39.78], [6.17, 7.47, 39.75], [3.0, 5.38, 39.4], [5.31, 5.37, 39.4], [2.13, 1.35, 38.52], [6.18, 1.33, 38.52], [2.98, 8.8, 38.17], [5.27, 8.82, 38.13], [2.09, 4.72, 37.4], [6.16, 4.75, 37.35], [5.35, 2.7, 36.96], [3.06, 2.72, 36.93], [6.24, 8.11, 36.2], [2.16, 8.14, 36.18], [2.98, 6.08, 35.79], [5.28, 6.1, 35.73], [2.07, 2.0, 35.03], [6.18, 2.08, 34.93], [3.02, 9.52, 34.64], [5.31, 9.54, 34.66], [2.13, 5.38, 33.73], [6.18, 5.38, 33.74], [2.99, 3.28, 33.42], [5.28, 3.3, 33.15], [2.13, 8.92, 32.62], [6.22, 8.95, 32.63], [5.37, 6.89, 32.31], [3.1, 6.9, 32.28], [6.1, 2.75, 31.01], [2.08, 2.48, 31.47], [2.96, 0.5, 30.83], [5.07, 0.86, 31.43], [1.99, 5.77, 30.8], [6.3, 6.3, 30.35], [2.99, 3.95, 30.11], [5.11, 4.51, 29.65]], "relaxed_positions_A": [[1.59, 1.59, 7.6], [0.0, 9.55, 7.57], [0.0, 0.0, 9.77], [1.59, 1.59, 9.76], [1.59, 1.59, 11.99], [0.0, 0.0, 11.99], [0.0, 0.0, 14.24], [1.59, 1.59, 14.24], [1.59, 1.59, 16.5], [0.0, 0.0, 16.5], [0.0, 0.0, 18.75], [1.59, 1.59, 18.75], [1.59, 1.59, 21.0], [0.0, 0.0, 21.0], [6.36, 9.56, 23.23], [1.59, 1.6, 23.23], [1.6, 1.59, 25.46], [-0.0, 9.56, 25.48], [6.36, 9.56, 27.67], [1.58, 1.6, 27.64], [1.59, 4.78, 7.6], [0.0, 3.18, 7.57], [0.0, 3.18, 9.77], [1.59, 4.78, 9.76], [1.59, 4.78, 11.99], [0.0, 3.18, 11.99], [0.0, 3.18, 14.24], [1.59, 4.78, 14.24], [1.59, 4.78, 16.5], [0.0, 3.18, 16.5], [0.0, 3.18, 18.75], [1.59, 4.78, 18.75], [1.59, 4.78, 21.0], [0.0, 3.18, 21.0], [-0.0, 3.18, 23.23], [1.59, 4.78, 23.22], [1.59, 4.78, 25.47], [6.36, 3.19, 25.48], [0.04, 3.15, 27.65], [1.56, 4.82, 27.6], [1.59, 7.96, 7.6], [0.0, 6.37, 7.57], [0.0, 6.37, 9.77], [1.59, 7.96, 9.76], [1.59, 7.96, 11.99], [0.0, 6.37, 11.99], [0.0, 6.37, 14.24], [1.59, 7.96, 14.24], [1.59, 7.96, 16.5], [0.0, 6.37, 16.5], [0.0, 6.37, 18.75], [1.59, 7.96, 18.75], [1.59, 7.96, 21.0], [0.0, 6.37, 21.0], [6.37, 6.37, 23.24], [1.59, 7.96, 23.23], [1.58, 7.98, 25.46], [6.35, 6.38, 25.47], [0.02, 6.41, 27.67], [1.59, 7.98, 27.65], [4.78, 1.59, 7.6], [3.18, 9.55, 7.57], [3.19, 0.0, 9.77], [4.78, 1.59, 9.76], [4.78, 1.59, 11.99], [3.18, 0.0, 11.99], [3.18, 0.0, 14.24], [4.78, 1.59, 14.24], [4.78, 1.59, 16.5], [3.18, 0.0, 16.5], [3.18, 0.0, 18.75], [4.78, 1.59, 18.75], [4.78, 1.59, 21.0], [3.18, 0.0, 21.0], [3.19, 9.55, 23.23], [4.78, 1.59, 23.23], [4.77, 1.59, 25.47], [3.18, 0.01, 25.48], [3.18, 9.56, 27.7], [4.77, 1.6, 27.65], [4.78, 4.78, 7.6], [3.18, 3.18, 7.57], [3.19, 3.18, 9.77], [4.78, 4.78, 9.76], [4.78, 4.78, 11.99], [3.18, 3.18, 11.99], [3.18, 3.18, 14.24], [4.78, 4.78, 14.24], [4.78, 4.78, 16.5], [3.18, 3.18, 16.5], [3.18, 3.18, 18.75], [4.78, 4.78, 18.75], [4.78, 4.78, 21.0], [3.18, 3.18, 21.0], [3.18, 3.19, 23.23], [4.77, 4.78, 23.24], [4.77, 4.78, 25.47], [3.18, 3.19, 25.47], [3.17, 3.14, 27.67], [4.78, 4.78, 27.7], [4.78, 7.96, 7.6], [3.18, 6.37, 7.57], [3.19, 6.37, 9.77], [4.78, 7.96, 9.76], [4.78, 7.96, 11.99], [3.18, 6.37, 11.99], [3.18, 6.37, 14.24], [4.78, 7.96, 14.24], [4.78, 7.96, 16.5], [3.18, 6.37, 16.5], [3.18, 6.37, 18.75], [4.78, 7.96, 18.75], [4.78, 7.96, 21.0], [3.18, 6.37, 21.0], [3.18, 6.37, 23.23], [4.77, 7.97, 23.23], [4.77, 7.97, 25.48], [3.19, 6.37, 25.49], [3.14, 6.41, 27.64], [4.75, 7.99, 27.65], [1.91, 7.83, 52.52], [6.17, 8.13, 53.13], [3.02, 5.9, 52.7], [5.11, 6.39, 52.19], [1.88, 1.8, 51.32], [6.16, 1.94, 51.99], [5.38, 9.48, 51.57], [3.06, -0.02, 51.69], [6.29, 5.23, 50.74], [2.21, 5.33, 50.73], [3.08, 3.31, 50.27], [5.36, 3.21, 50.29], [2.13, 8.81, 49.7], [6.18, 8.78, 49.57], [3.01, 6.73, 49.18], [5.33, 6.68, 49.22], [2.14, 2.61, 48.29], [6.22, 2.59, 48.28], [3.01, 0.52, 47.96], [5.3, 0.54, 47.93], [2.11, 6.0, 47.2], [6.19, 6.03, 47.14], [5.37, 3.97, 46.75], [3.08, 3.99, 46.72], [6.26, 9.39, 45.99], [2.18, 9.41, 45.97], [3.0, 7.35, 45.58], [5.3, 7.38, 45.53], [2.12, 3.28, 44.79], [6.19, 3.31, 44.76], [3.02, 1.22, 44.41], [5.33, 1.21, 44.41], [2.15, 6.74, 43.53], [6.21, 6.72, 43.53], [3.01, 4.64, 43.18], [5.3, 4.66, 43.14], [2.11, 0.56, 42.41], [6.19, 0.59, 42.36], [5.37, 8.09, 41.97], [3.08, 8.11, 41.94], [6.26, 3.95, 41.21], [2.18, 3.98, 41.18], [3.0, 1.92, 40.8], [5.3, 1.94, 40.74], [2.12, 7.4, 40.0], [6.19, 7.43, 39.97], [3.02, 5.34, 39.62], [5.33, 5.33, 39.62], [2.15, 1.31, 38.74], [6.21, 1.29, 38.74], [3.01, 8.76, 38.39], [5.3, 8.78, 38.35], [2.11, 4.68, 37.63], [6.19, 4.71, 37.57], [5.37, 2.65, 37.18], [3.08, 2.67, 37.15], [6.26, 8.07, 36.42], [2.18, 8.09, 36.4], [3.0, 6.03, 36.01], [5.3, 6.06, 35.96], [2.08, 1.96, 35.24], [6.18, 2.03, 35.16], [3.03, 9.47, 34.86], [5.32, 9.48, 34.88], [2.14, 5.4, 33.94], [6.2, 5.34, 33.97], [3.0, 3.27, 33.63], [5.29, 3.26, 33.39], [2.13, 8.86, 32.86], [6.23, 8.86, 32.86], [5.42, 6.8, 32.47], [3.15, 6.86, 32.45], [6.26, 2.7, 31.38], [2.16, 2.49, 31.68], [3.01, 0.52, 31.14], [5.13, 0.85, 31.7], [2.03, 5.7, 30.98], [6.33, 6.23, 30.52], [3.0, 3.89, 30.2], [4.95, 4.79, 29.62]], "largest_force_eV_per_A": 0.043}, "notes_on_the_results": {"warnings": ["In r²SCAN's narrower gaps the two crystals' bands overlap, so charge that passes between them may make the offsets too small."]}, "run_times": ["structure search with the learned potential PET-MAD and D3 (200 atoms): 297 s on 16 vCPUs (AMD EPYC).", "r²SCAN+rVV10 potentials and edges of a bulk crystal in our DFT code, 2 runs (2 to 16 atoms): 3 to 9 s each on 16 vCPUs (AMD EPYC).", "HSE06 band edges of a bulk crystal in our DFT code, 2 runs (2 to 16 atoms): 4 to 26 s each on 16 vCPUs (AMD EPYC, Intel Xeon).", "r²SCAN+rVV10 relaxation of a slab in our DFT code, 3 runs (80 to 200 atoms): 126 to 1,445 s each on 16 vCPUs (Intel Xeon).", "r²SCAN+rVV10 single point of a slab in our DFT code, 3 runs (80 to 200 atoms): 84 to 520 s each on 16 vCPUs (Intel Xeon)."]}